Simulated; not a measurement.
{"formula": "Lu3TaO7", "space_group": "P-1", "property": "phonon spectrum", "method": {"name": "harmonic phonons by finite displacements in r²SCAN", "program": "Our DFT code for the forces and phonopy 4.13 for the interpolation, with our own scripts for the force constants and sums", "known_error": "In our tests of r²SCAN, 11 of 136 crystals with a measured structure had an imaginary mode, and in 7 crystals whose lowest mode was at 20i to 73i cm⁻¹, VASP's lay within 9 cm⁻¹ of it."}, "notes": ["The force constants are from frozen waves at 8 distinct wavevectors, on a superlattice that is at least 12 Å across.", "The LO–TO splitting is from Born charges and ε∞ found by perturbation theory in our DFT code with r²SCAN.", "The zone's boundary is listed only where a wave doubles the cell.", "The dispersion's lines are in the reciprocal axes of the conventional cell, and run from Γ up to the wave that doubles the primitive cell. A point with * is interpolated, which is least sure for the lowest branches, and can make a real mode imaginary. At ζ = 0 the longitudinal modes have their shift for that direction.", "A negative frequency is an imaginary one.", "Wavevectors q are in the reciprocal axes of the conventional cell.", "The values leave out spin–orbit coupling.", "The remaining notes are on the crystal's structure and ground state.", "In a wide-gap oxide of Ti, V, Nb, Ta, Mo or W, the gap in r²SCAN is typically 0 to 15% below the measured edge of absorption, by our tests.", "With spin–orbit coupling a gap in r²SCAN is usually too narrow, so it needn't be nearer the real one than the gap without."], "caution": "Some of these results are doubtful; see the notes after them.", "structure": {"cell": {"a": 6.235, "b": 6.353, "c": 7.437, "alpha": 73.27, "beta": 89.65, "gamma": 82.18}, "sites": [["Lu", "2i", 0.2647, 0.4613, 0.3851], ["Lu", "2i", 0.2681, 0.4525, 0.8939], ["Lu", "2i", 0.4549, 0.9926, 0.7492], ["Ta", "1a", 0, 0, 0], ["Ta", "1b", 0, 0, 0.5], ["O", "2i", 0.0734, 0.6635, 0.1096], ["O", "2i", 0.0797, 0.6753, 0.5471], ["O", "2i", 0.095, 0.9513, 0.7629], ["O", "2i", 0.2939, 0.0684, 0.0204], ["O", "2i", 0.2944, 0.0735, 0.4465], ["O", "2i", 0.4448, 0.3457, 0.6659], ["O", "2i", 0.463, 0.3605, 0.1593]], "relaxed_in": "r²SCAN", "starting_structure": "a guess, made by putting other elements into another crystal's structure, and relaxing or resizing it with learned potentials"}, "values": {"has_imaginary_modes": true, "most_imaginary_frequency_cm-1": -46, "most_imaginary_at": "q = (1/2, 1/2, 1/2)", "highest_frequency_cm-1": 915, "optical_frequencies_at_gamma_cm-1": [56, 64, 83, 86, 88, 98, 104, 110, 120, 123, 126, 130, 131, 132, 145, 155, 164, 167, 172, 181, 196, 204, 213, 237, 255, 255, 267, 282, 292, 295, 296, 303, 306, 337, 351, 357, 358, 364, 375, 377, 389, 396, 405, 425, 434, 458, 471, 474, 481, 494, 521, 540, 555, 565, 575, 589, 616, 657, 676, 680, 700, 787, 915], "frequencies_at_zone_boundary_cm-1": {"q = (1/2, 1/2, 1/2)": [-46, 34, 76, 78, 83, 89, 92, 96, 103, 103, 109, 112, 113, 116, 119, 123, 148, 158, 166, 168, 177, 188, 190, 191, 194, 197, 224, 256, 266, 270, 281, 292, 299, 310, 326, 333, 343, 344, 358, 363, 365, 368, 379, 398, 406, 423, 426, 435, 458, 461, 476, 484, 545, 549, 560, 569, 577, 610, 621, 629, 668, 671, 703, 707, 860, 864], "q = (0, 1/2, 1/2)": [18, 44, 73, 78, 79, 83, 91, 93, 96, 100, 106, 115, 118, 123, 135, 136, 148, 148, 160, 165, 178, 185, 188, 192, 195, 204, 227, 241, 274, 274, 281, 289, 312, 324, 326, 327, 327, 346, 352, 356, 371, 379, 390, 394, 419, 419, 426, 447, 456, 460, 476, 490, 528, 529, 552, 555, 572, 603, 627, 631, 649, 666, 717, 718, 862, 867], "q = (1/2, 0, 0)": [28, 55, 67, 68, 74, 80, 92, 97, 99, 104, 106, 106, 110, 120, 126, 133, 137, 142, 156, 166, 173, 177, 185, 188, 204, 222, 228, 246, 273, 275, 282, 290, 298, 312, 319, 324, 328, 343, 356, 362, 377, 383, 388, 389, 397, 406, 436, 440, 463, 471, 482, 503, 520, 524, 544, 559, 593, 615, 620, 635, 646, 670, 684, 745, 779, 912], "q = (1/2, 1/2, 0)": [36, 69, 74, 75, 80, 81, 87, 97, 98, 101, 109, 110, 111, 112, 120, 132, 133, 144, 167, 169, 179, 180, 191, 195, 209, 215, 235, 254, 255, 264, 267, 295, 295, 312, 327, 328, 339, 340, 340, 354, 383, 385, 389, 394, 403, 407, 437, 442, 456, 460, 472, 517, 525, 548, 556, 560, 579, 619, 622, 642, 651, 661, 684, 740, 777, 912], "q = (0, 1/2, 0)": [45, 57, 58, 70, 77, 81, 86, 94, 97, 100, 105, 115, 119, 127, 129, 137, 144, 146, 160, 162, 171, 185, 186, 197, 215, 221, 234, 256, 260, 274, 277, 284, 293, 305, 314, 327, 333, 342, 362, 367, 381, 385, 389, 402, 403, 414, 432, 455, 459, 462, 482, 496, 503, 550, 555, 557, 576, 580, 598, 659, 678, 680, 684, 698, 785, 915], "q = (0, 0, 1/2)": [48, 49, 61, 63, 76, 81, 89, 90, 103, 104, 105, 112, 119, 132, 137, 142, 146, 155, 157, 164, 176, 180, 184, 186, 200, 201, 242, 253, 258, 266, 278, 291, 311, 316, 321, 326, 343, 349, 352, 360, 372, 382, 391, 405, 411, 415, 419, 438, 460, 467, 479, 487, 514, 532, 544, 562, 567, 575, 609, 625, 655, 674, 720, 722, 870, 872], "q = (1/2, 0, 1/2)": [59, 61, 69, 76, 79, 88, 91, 93, 98, 98, 106, 111, 117, 124, 126, 133, 148, 160, 165, 167, 172, 181, 188, 189, 197, 198, 245, 265, 265, 278, 281, 285, 295, 299, 315, 321, 338, 346, 349, 352, 373, 376, 387, 393, 414, 417, 435, 443, 445, 467, 472, 472, 531, 538, 558, 562, 575, 611, 620, 639, 670, 680, 699, 701, 862, 867]}, "dispersion_cm-1": {"(ζ, 0, 0)": {"ζ = 0": [0, 0, 0, 56, 65, 83, 86, 88, 98, 104, 110, 120, 123, 126, 130, 132, 132, 145, 155, 164, 169, 172, 181, 196, 213, 223, 237, 255, 264, 268, 282, 294, 296, 300, 306, 308, 351, 351, 357, 363, 364, 375, 389, 396, 405, 424, 434, 458, 470, 471, 481, 494, 521, 522, 540, 565, 570, 580, 616, 619, 676, 680, 700, 720, 787, 915], "ζ = 1/4*": [35, 39, 50, 65, 73, 80, 89, 92, 99, 103, 108, 110, 114, 117, 122, 134, 135, 145, 156, 168, 174, 179, 182, 186, 213, 219, 233, 251, 268, 275, 282, 288, 296, 303, 311, 321, 335, 352, 361, 364, 369, 378, 385, 394, 400, 419, 430, 449, 468, 471, 485, 496, 521, 523, 542, 559, 588, 595, 616, 621, 666, 675, 693, 732, 784, 913], "ζ = 1/2": [28, 55, 67, 68, 74, 80, 92, 97, 99, 104, 106, 106, 110, 120, 126, 133, 137, 142, 156, 166, 173, 177, 185, 188, 204, 222, 228, 246, 273, 275, 282, 290, 298, 312, 319, 324, 328, 343, 356, 362, 377, 383, 388, 389, 397, 406, 436, 440, 463, 471, 482, 503, 520, 524, 544, 559, 593, 615, 620, 635, 646, 670, 684, 745, 779, 912]}, "(0, ζ, 0)": {"ζ = 0": [0, 0, 0, 56, 71, 83, 86, 88, 100, 104, 110, 120, 123, 127, 130, 131, 142, 145, 164, 166, 172, 180, 183, 196, 204, 214, 240, 255, 260, 267, 282, 295, 296, 298, 306, 333, 351, 352, 358, 364, 374, 376, 389, 396, 405, 416, 434, 449, 458, 471, 480, 494, 521, 540, 540, 555, 565, 587, 616, 656, 676, 680, 682, 700, 787, 915], "ζ = 1/4*": [34, 38, 47, 65, 73, 79, 87, 94, 96, 101, 108, 117, 120, 123, 130, 136, 141, 147, 162, 167, 170, 178, 190, 197, 209, 220, 234, 250, 270, 274, 275, 282, 296, 304, 308, 333, 343, 351, 359, 363, 372, 375, 396, 404, 408, 411, 432, 450, 457, 468, 487, 494, 503, 538, 555, 556, 570, 583, 611, 657, 677, 681, 682, 700, 786, 915], "ζ = 1/2": [45, 57, 58, 70, 77, 81, 86, 94, 97, 100, 105, 115, 119, 127, 129, 137, 144, 146, 160, 162, 171, 185, 186, 197, 215, 221, 234, 256, 260, 274, 277, 284, 293, 305, 314, 327, 333, 342, 362, 367, 381, 385, 389, 402, 403, 414, 432, 455, 459, 462, 482, 496, 503, 550, 555, 557, 576, 580, 598, 659, 678, 680, 684, 698, 785, 915]}, "(0, 0, ζ)": {"ζ = 0": [0, 0, 0, 58, 65, 83, 87, 88, 99, 104, 110, 120, 123, 127, 130, 132, 141, 145, 156, 164, 168, 172, 181, 196, 204, 233, 238, 255, 256, 282, 291, 294, 296, 301, 306, 330, 351, 355, 357, 364, 374, 377, 389, 396, 405, 424, 434, 434, 458, 471, 479, 494, 508, 532, 540, 565, 565, 575, 611, 616, 657, 680, 700, 765, 787, 915], "ζ = 1/4*": [29, 36, 54, 64, 67, 82, 88, 89, 100, 104, 108, 111, 121, 127, 131, 139, 147, 154, 155, 161, 174, 176, 177, 196, 203, 218, 243, 249, 256, 276, 283, 292, 304, 308, 316, 332, 349, 351, 355, 360, 371, 377, 393, 402, 404, 420, 427, 438, 462, 465, 483, 488, 511, 536, 538, 565, 566, 575, 609, 621, 656, 677, 706, 743, 823, 904], "ζ = 1/2": [48, 49, 61, 63, 76, 81, 89, 90, 103, 104, 105, 112, 119, 132, 137, 142, 146, 155, 157, 164, 176, 180, 184, 186, 200, 201, 242, 253, 258, 266, 278, 291, 311, 316, 321, 326, 343, 349, 352, 360, 372, 382, 391, 405, 411, 415, 419, 438, 460, 467, 479, 487, 514, 532, 544, 562, 567, 575, 609, 625, 655, 674, 720, 722, 870, 872]}}, "density_of_states": {"bin_width_cm-1": 50, "percent_of_modes": [2, 11, 13, 10, 5, 8, 8, 9, 6, 6, 4, 5, 4, 4, 2, 1, 1, 1, 1], "percent_imaginary": 0.1}, "mean_frequency_cm-1": null, "zero_point_energy_meV_per_atom": null, "vibrational_entropy_J_per_K_mol_atoms": null, "isochoric_heat_capacity_J_per_K_mol_atoms": null}, "ground_state": {"method": "r²SCAN", "program": "our DFT code", "energy_above_hull_meV_per_atom": 8, "magnetic_order": "none"}, "notes_on_the_results": {"notes": ["There are imaginary modes at 1 of the 8 wavevectors that were calculated. The lowest calculated mode is 46i cm⁻¹ at q = (1/2, 1/2, 1/2). It has 50% of its kinetic energy on Lu and 43% on O. O moves furthest. So the crystal would distort at 0 K, unless zero-point motion prevents it. Heat can make such a structure stable, which harmonic phonons can't show.", "The optical frequencies at Γ are without the shift of the longitudinal modes, which takes none above the highest.", "The sums over the modes don't count as values, since they need every mode to be real. With every imaginary mode, which is 0.1% of all, taken as a real one of the same size, the sums over the zone give a mean frequency of 329 cm⁻¹, a zero-point energy of 61.1 meV per atom, and at 298 K an entropy of 22.7 and a heat capacity of 19.7 J/(K·mol of atoms). The lowest gap in the spectrum runs from 770 to 777 cm⁻¹."]}, "run_times": {"this_property": ["Our DFT code, r²SCAN single point, 313 runs: from 11 s (22 atoms, 4×4×4 k-mesh) to 59 s (44 atoms, 32 k-points) on 16 vCPUs, summing to 2.3 h.", "Our DFT code, r²SCAN DFPT permittivity and Born charges with their ground state (22 atoms, 36 k-points, further k-points of its own for the field's response): 30 s on 16 vCPUs (AMD EPYC).", "phonopy, phonon spectrum and thermal properties from given force constants (22 atoms): 12 s on 4 vCPUs (AMD EPYC).", "phonopy, phonon density of states from given force constants (22 atoms): 5 s on 4 vCPUs (AMD EPYC).", "phonopy, phonon dispersion from given force constants (22 atoms): 1 s on 4 vCPUs (AMD EPYC).", "Together these used 37 vCPU-hours."]}}